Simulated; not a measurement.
{"series": "A film of polar (Pca2₁) Hf₀.₅Zr₀.₅O₂ (001), 8 cation planes thick, at the polar bulk's lattice, between CoAl(110) electrodes, polarised upwards, with one O vacancy", "what_changes": "the defect's depth, from the bottom", "about": "These values are gathered from the members' own records, and the series may have further members that aren't given here. A pair of members is compared in the methods that have both. The methods disagree on it if two put it in opposite orders, each by more than any stated margin, and it's otherwise too close to tell if one is within that margin. Signs are counted likewise. A percentage is null where the mean size is within the margin. Agreement between methods doesn't show that they're right.", "quantities": [{"quantity": "the energy to make the defect, in eV, against half of O₂", "methods_and_checks": ["Each is a shorted, periodic stack at 0 K, relaxed in r²SCAN+rVV10 in VASP from one domain, with interfaces that the learned potential PET-MAD proposed. The other methods are single points on that structure. The electrodes are strained onto the film, by amounts and in cells that can differ between members. An alloy is one ordered arrangement. A stack with an electrode of pure Fe, Co or Ni has collinear spin, and any other has no spin, even if it's magnetic. A defect can trade electrons with the electrodes, and a charged one is then a sheet of charge, which can cost more than a dilute one would. These energies have no measured values to be checked against. Faces of nearly the same energy can have very different barriers, and the search can miss a lower one. Between HfO₂, Hf₀.₅Zr₀.₅O₂ and ZrO₂ on one electrode, beyond the usual shift between those films, 30% of the barriers differed by over 0.25 eV (14% of their mean), and the worst by 2.5 eV, which can reverse the change on switching. So such a difference may come from the face that was found, and not from the film or electrode."], "members": [{"member": "in the outermost layer at the bottom face", "note": "There is one in 79 Å², and the emptied site is -1.2 Å above the bottom cation plane. It has doubts on a distorted electrode and spin.", "r²SCAN+rVV10": 4.17, "PBEsol": 3.87, "LDA": 4.28, "RPBE": 3.5}, {"member": "in the outermost layer at the top face", "note": "There is one in 79 Å², and the emptied site is 17.5 Å above the bottom cation plane. It has doubts on a distorted electrode, spin and large moves of the atoms near its defect.", "r²SCAN+rVV10": 4.22, "PBEsol": 3.94, "LDA": 4.3, "RPBE": 3.64}], "agreement": {"margin": 0.05, "all methods": {"on_each_member's_sign": {"agree": 2, "disagree": 0}, "on_each_pair's_order": {"agree": 0, "disagree": 0, "too_close_to_tell": 1}}, "PBEsol against r²SCAN+rVV10": {"on_each_member's_sign": {"agree": 2, "disagree": 0}, "on_each_pair's_order": {"agree": 0, "disagree": 0, "too_close_to_tell": 1}, "mean_difference": -0.29, "mean_absolute_difference_as_percent_of_the_mean_size": 6.9, "mean_absolute_difference_in_changes_between_members_as_percent_of_their_mean_size": null}, "LDA against r²SCAN+rVV10": {"on_each_member's_sign": {"agree": 2, "disagree": 0}, "on_each_pair's_order": {"agree": 0, "disagree": 0, "too_close_to_tell": 1}, "mean_difference": 0.095, "mean_absolute_difference_as_percent_of_the_mean_size": 2.3, "mean_absolute_difference_in_changes_between_members_as_percent_of_their_mean_size": null}, "RPBE against r²SCAN+rVV10": {"on_each_member's_sign": {"agree": 2, "disagree": 0}, "on_each_pair's_order": {"agree": 0, "disagree": 0, "too_close_to_tell": 1}, "mean_difference": -0.625, "mean_absolute_difference_as_percent_of_the_mean_size": 14.9, "mean_absolute_difference_in_changes_between_members_as_percent_of_their_mean_size": null}}}]}